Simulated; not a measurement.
{"step": "cyclo[CH(SiCl2)CHCHCHCH]* → cyclo[CH(SiCl)CHCHCHCH]* + Cl*", "face": "CoSi₂(111)", "method": "r²SCAN+rVV10 single points in two plane-wave PAW programs, our DFT code and VASP 6.6.1 (at 600 eV, mostly on its GW or hard potentials, with real-space projectors and from a rough start in RPBE), on a saddle and the minima on its two sides, as rev-vdW-DF2 made them from a learned potential's path. They share the slab of 108 atoms, the k-mesh and the smearing. Both values are without spin, so that they can be compared. rev-vdW-DF2 found no moment at the saddle, though r²SCAN may have a lower, magnetic state. The minima needn't be the lowest states of the reactants and products, and a star marks what is adsorbed. This tests the programs, and says nothing of the functional's own error.", "bonded": {"before": "Si to 1 Co and 2 Si; C to 1 Si (×2)", "top": "Si to 1 Co and 2 Si; Cl to 1 Si; C to 1 Si (×2)", "after": "Si to 1 Co and 1 Si; Cl to 1 Co and 1 Si; C to 1 Si (×2)"}, "top_above_the_minimum_before_it_eV": {"our DFT code": 0.279, "VASP": 0.28, "difference": "0.001 eV, 0.4% of their mean size"}, "top_above_the_minimum_after_it_eV": {"our DFT code": 0.393, "VASP": 0.396, "difference": "0.003 eV, 0.8% of their mean size"}, "run_times": ["r²SCAN+rVV10 single point on a slab in our DFT code, with a search for lower electronic states, 3 runs (121 atoms): 252 to 290 s each on 16 vCPUs (AMD EPYC)."]}